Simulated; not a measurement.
{"material": "I4/mcm TiSb₂(112) on P6₃/mmc BaNiO₃(10-10)", "family": "metals on semiconductors and insulators", "design": {"substrate": "BaNiO3", "film": "TiSb2", "fit": 1}, "method": "One abrupt interface between two stoichiometric slabs in vacuum, at 0 K, with the film strained to the substrate. Indices are on the axes of each space group's standard setting. Each crystal was relaxed beforehand in r²SCAN+rVV10 in VASP. The learned potential PET-MAD ranked its faces and endings, and with D3 chose the arrangement, and but for magnetic metals and some other magnets set the film's thinning and inner displacements and each slab's far face, which DFT holds as they are. r²SCAN+rVV10 in our DFT code (PAW, 480 eV, dipole correction) relaxed up to 6 Å on each side of the interface, and the same atoms of each slab alone, for up to three pairs of endings. The values are those of the pair with the highest work of separation less the cost of its two cuts, which is the potential's less what the bare slabs gain in DFT. Band edges are those of the unstrained bulk crystals in HSE06, plus any spin–orbit shift from r²SCAN in VASP, lined up by the atoms' potentials in each slab's middle, and followed to the interface along any field there.", "check_against_measurements": {"summary": "The barriers were compared with published measurements on 249 pairs, whatever face was measured and with a pair's two barriers related by its measured gap, and were 0.45 eV off for electrons and 0.53 for holes (root mean square), with the largest misses on wide gaps. Their differences between two substrates under one metal beat predicting none, though for electrons only narrowly without the gaps of over 5 eV, but those between two metals on one substrate didn't: they were 0.44 eV off against 0.38, though 70% of those measured at 0.2 eV or more had the right sign. The works were compared with those of 62 pairs, mostly from liquid drops on ceramics or glass and then raised by 28% (the median by which the solid metals' calculated surface energies exceed their liquids' measured surface tensions), and were 0.76 J/m² too high on average, most of all on nitrides, SiC and diamond, and their differences were worse than predicting none (1.04 against 0.54 J/m²). The dipole is unchecked. Where two metals' barriers were calculated to differ by 0.65 eV or more, the measured difference was typically a third of that, so a ranking of metals is the calculation's, and may not hold in real contacts. The 25 electron barriers that were calculated at 0.6 eV or less, with 1.5 eV or more for holes, were 0.5 eV too low on average. About a fifth of the library was added after this comparison: most of its magnets, ordered alloys and semimetals, every crystal of over 24 atoms, and those with Pr, Nd or a noble gas. Eleven electron barriers with those metals, seven of them Cr's, were then 0.77 eV off, or 0.43 without Cr on BN, which was 2.2 eV too low. Three more were stopped unfinished.", "properties": {"electron barrier": {"bar": "missed, with an error in a change of substrate of 0.63 eV, against a bar of 0.40 and 1.31 for predicting no change", "least_change_taken_as_resolved": "0.65 eV"}, "hole barrier": {"bar": "missed, with an error in a change of substrate of 0.80 eV, against a bar of 0.40 and 1.71 for predicting no change", "least_change_taken_as_resolved": "0.8 eV"}}, "failed": {"a barrier's change between two metals on one substrate": "an error of 0.44 eV, against a bar of 0.40 and 0.38 for predicting no change", "work of separation": "an error in a change of 1.04 J/m², against a bar of 0.45 and 0.54 for predicting no change"}}, "known_limit": "Against measurements of liquid metals on crystals with a gap, this method's works of separation did worse than predicting no change. They are those of ideal, clean faces, and can be many times the measured ones, above all on diamond, SiC and nitrides.", "warnings": ["Nothing tests how far the two crystals would react in time, or whether this interface could be grown. Other faces, endings or oxygen contents can give very different values."], "caution": "Some of these results are doubtful; see the notes after them.", "substrate": {"formula": "BaNiO3", "space_group": "P6_3/mmc", "lattice_lengths_A": [5.616, 5.616, 4.764], "face": "(10-10)", "cells_in_the_ending": 1, "outer_planes_before_relaxing": "BaO, O₂ at 0.9 Å, Ni₂ at 1.6 Å, O₂ at 2.3 Å", "on_the_relaxed_bare_face": "each element's outermost atom lies at a depth of 0.0 Å for O, 0.0 Å for Ba and 1.4 Å for Ni", "hse06_gap_eV": 3.2, "r2scan_rvv10_gap_without_spin_orbit_coupling_eV": 1.62, "spin_orbit_coupling_included": true, "bare_ionisation_energy_eV": 5.29, "bare_electron_affinity_eV": 2.09}, "film": {"formula": "TiSb2", "space_group": "I4/mcm", "lattice_lengths_A": [6.677, 6.677, 5.785], "face": "(112)", "cells_in_the_ending": 1, "outer_planes_before_relaxing": "TiSb, Sb at 0.7 Å, Sb at 1.7 Å, Ti₂Sb₂ at 2.5 Å (the cut goes through a plane of Ti₂Sb₂, and leaves it partly filled, with TiSb)", "on_the_relaxed_bare_face": "each element's outermost atom lies at a depth of 0.0 Å for Sb and 0.3 Å for Ti", "note": "The lattice lengths are the unstrained crystal's, and the bare levels the strained film's.", "bare_work_function_eV": 4.27}, "fit": "1 cell of TiSb₂(112) on 2 of BaNiO₃(10-10), with [11-1] along [1-210], in 53.5 Å² and 130 atoms; the film is strained by +1.4% and +0.9% in the plane and −0.9% along its normal", "values": {"electron_barrier_eV": 0.79, "hole_barrier_eV": 2.4, "work_of_separation_J_per_m2": 1.97, "shortest_distance_across_A": 1.79, "interface_dipole_eV": 1.38}, "standard_errors": {}, "definitions": {"electron_barrier_eV": "The substrate's conduction edge less the Fermi level.", "hole_barrier_eV": "The Fermi level less the substrate's valence edge.", "work_of_separation_J_per_m2": "The energy to part the interface into two relaxed slabs, with the film still strained.", "shortest_distance_across_A": "The shortest distance between an atom of the substrate and one of the film.", "interface_dipole_eV": "How far joining raises the film's levels against the substrate's, from where a common vacuum level puts them."}, "search": ["the learned potential PET-MAD, with D3's dispersion, relaxed 30 placings of 3 pairs of endings, and has a work of separation of 2.15 J/m² for this one", "BaNiO₃ ends, before relaxing and in one cell of its face, in BaO, O₂ at 0.9 Å, Ni₂ at 1.6 Å, O₂ at 2.3 Å", "TiSb₂ ends, before relaxing and in one cell of its face, in TiSb, Sb at 0.7 Å, Sb at 1.7 Å, Ti₂Sb₂ at 2.5 Å (the cut goes through a plane of Ti₂Sb₂, and leaves it partly filled, with TiSb)"], "other_endings": ["in the same DFT with TiSb₂ ending in Sb, Ti₂Sb₂ at 0.7 Å, Sb at 1.5 Å, Sb at 2.5 Å, which ranks 0.61 J/m² behind: electron barrier 0.96 eV, hole barrier 2.23 eV, dipole +1.48 eV and work of separation 1.36 J/m², with a bare work function of 4.53 eV for TiSb₂ and Ti–O nearest across (its joined cell's furthest atom, of O, moved 1.45 Å; less sure, for a rearranged joined cell and the start of a reaction or of mixing)", "in the same DFT with TiSb₂ ending in Sb, Sb at 1.0 Å, Ti₂Sb₂ at 1.7 Å, Sb at 2.5 Å, which ranks 0.79 J/m² behind: electron barrier 0.86 eV, hole barrier 2.34 eV, dipole +1.50 eV and work of separation 1.22 J/m², with a bare work function of 4.45 eV for TiSb₂ and Ti–O nearest across (its joined cell's furthest atom, of O, moved 1.56 Å; less sure, for a rearranged joined cell and the start of a reaction or of mixing)"], "bonding": "shortest distance across 1.79 Å (Ti–O, the film's atom first); contacts within 1.17 times their covalent radii and 0.7 Å of both atoms' shortest: Ti–O 9.3 per nm² at 1.79–1.98 Å, Sb–Ba 1.9 per nm² at 3.65 Å", "structure": {"cell_A": [[0.0, 5.616, 0.0], [-9.527, 0.0, 0.0], [0.0, 0.0, 50.4]], "symbols": "Ba O O O Ni Ni O O O Ba Ba O O O Ni Ni O O O Ba Ba O O O Ni Ni O O O Ba Ba O O O Ni Ni O O O Ba Ba O O O Ni Ni O O O Ba Ba O O O Ni Ni O O O Ba Ba O O O Ni Ni O O O Ba Ba O O O Ni Ni O O O Ba Ba O O O Ni Ni O O O Ba Ba O O O Ni Ni O O O Ba Ti Sb Sb Sb Ti Ti Sb Sb Sb Sb Ti Ti Sb Sb Sb Sb Ti Ti Sb Sb Sb Sb Ti Ti Sb Sb Sb Sb Ti Sb", "substrate_atoms": 100, "positions_from_the_learned_potential_A": [[-1.19, 2.81, 6.8], [-1.19, 0.0, 6.79], [-3.57, 4.34, 7.52], [-3.57, 1.27, 7.52], [-2.39, 0.0, 8.2], [-4.75, 0.0, 8.2], [-1.19, 1.26, 8.93], [-1.19, 4.36, 8.93], [-3.57, 0.0, 9.67], [-3.58, 2.81, 9.91], [-1.19, 5.62, 11.5], [-1.19, 2.81, 11.68], [-3.57, 1.56, 12.4], [-3.57, 4.06, 12.4], [-2.38, 2.81, 13.12], [-4.76, 2.81, 13.12], [-1.19, 4.06, 13.84], [-1.19, 1.56, 13.84], [-3.57, 2.81, 14.57], [-3.57, 0.0, 14.74], [-1.19, 2.81, 16.37], [-1.19, 5.62, 16.54], [-3.57, 4.37, 17.27], [-3.57, 1.25, 17.27], [-2.38, 5.62, 17.99], [-4.76, 5.62, 17.99], [-1.19, 1.25, 18.71], [-1.19, 4.37, 18.71], [-3.57, 5.62, 19.43], [-3.57, 2.81, 19.61], [-1.19, 5.62, 21.23], [-1.19, 2.81, 21.41], [-3.57, 1.56, 22.13], [-3.57, 4.06, 22.13], [-2.38, 2.81, 22.85], [-4.76, 2.81, 22.85], [-1.19, 4.06, 23.57], [-1.19, 1.56, 23.57], [-3.57, 2.81, 24.29], [-3.58, 5.61, 24.46], [-1.16, 2.78, 26.01], [-1.01, 5.59, 26.22], [-3.51, 4.27, 27.13], [-3.5, 1.15, 27.05], [-2.29, 5.54, 27.7], [-4.63, 5.54, 27.82], [-1.19, 1.23, 28.49], [-1.1, 4.32, 28.46], [-4.77, 0.91, 31.24], [-3.3, 2.65, 29.3], [-5.96, 2.81, 6.8], [-5.95, 0.0, 6.79], [-8.33, 4.34, 7.52], [-8.33, 1.27, 7.52], [-7.15, 0.0, 8.2], [-9.52, 0.0, 8.2], [-5.95, 1.26, 8.93], [-5.95, 4.36, 8.93], [-8.33, 0.0, 9.67], [-8.34, 2.81, 9.91], [-5.95, 5.62, 11.5], [-5.95, 2.81, 11.68], [-8.34, 1.56, 12.4], [-8.34, 4.06, 12.4], [-7.15, 2.81, 13.12], [0.0, 2.81, 13.12], [-5.95, 4.06, 13.84], [-5.95, 1.56, 13.84], [-8.34, 2.81, 14.57], [-8.34, 0.0, 14.74], [-5.95, 2.81, 16.37], [-5.95, 5.62, 16.54], [-8.34, 4.37, 17.27], [-8.34, 1.25, 17.27], [-7.15, 5.62, 17.99], [0.0, 5.62, 17.99], [-5.95, 1.25, 18.71], [-5.95, 4.37, 18.71], [-8.34, 5.62, 19.43], [-8.34, 2.81, 19.61], [-5.95, 5.62, 21.23], [-5.95, 2.81, 21.41], [-8.34, 1.56, 22.13], [-8.34, 4.06, 22.13], [-7.15, 2.81, 22.85], [0.0, 2.81, 22.85], [-5.95, 4.06, 23.57], [-5.95, 1.56, 23.57], [-8.34, 2.81, 24.29], [-8.32, 0.01, 24.48], [-5.93, 2.81, 26.02], [-5.95, 5.58, 26.26], [-8.21, 4.47, 27.1], [-8.43, 1.44, 27.08], [-7.06, 0.14, 27.67], [-9.48, 0.05, 27.76], [-5.74, 1.29, 28.59], [-5.36, 4.33, 29.22], [-7.89, 0.09, 29.41], [-8.65, 2.87, 29.23], [-5.22, 0.13, 43.24], [-5.26, 2.9, 43.61], [-7.63, 1.25, 42.87], [-2.77, 0.14, 41.94], [-0.34, 1.46, 41.08], [-5.2, 1.46, 40.98], [-9.04, 4.23, 41.13], [-6.15, 4.28, 40.99], [-2.74, 3.06, 40.54], [-7.54, 1.45, 39.34], [-5.11, 2.99, 38.63], [-0.39, 2.97, 38.64], [-4.18, 0.18, 38.6], [-1.3, 0.15, 38.66], [-7.5, 4.55, 37.88], [-2.77, 2.94, 36.93], [-0.41, 4.51, 36.22], [-5.07, 4.59, 36.13], [-8.93, 1.74, 36.16], [-6.01, 1.77, 36.07], [-2.78, 0.49, 35.42], [-7.51, 4.43, 34.71], [-4.83, 0.54, 32.99], [-0.46, 0.38, 33.84], [-4.1, 3.29, 33.69], [-1.08, 3.18, 33.74], [-7.66, 0.85, 32.52], [-2.2, 5.07, 31.86], [-6.13, 0.11, 30.04], [-6.61, 3.62, 32.14]], "relaxed_positions_A": [[-1.19, 2.81, 6.8], [-1.19, 0.0, 6.79], [-3.57, 4.34, 7.52], [-3.57, 1.27, 7.52], [-2.39, 0.0, 8.2], [-4.75, 0.0, 8.2], [-1.19, 1.26, 8.93], [-1.19, 4.36, 8.93], [-3.57, 0.0, 9.67], [-3.58, 2.81, 9.91], [-1.19, 5.62, 11.5], [-1.19, 2.81, 11.68], [-3.57, 1.56, 12.4], [-3.57, 4.06, 12.4], [-2.38, 2.81, 13.12], [-4.76, 2.81, 13.12], [-1.19, 4.06, 13.84], [-1.19, 1.56, 13.84], [-3.57, 2.81, 14.57], [-3.57, 0.0, 14.74], [-1.19, 2.81, 16.37], [-1.19, 5.62, 16.54], [-3.57, 4.37, 17.27], [-3.57, 1.25, 17.27], [-2.38, 5.62, 17.99], [-4.76, 5.62, 17.99], [-1.19, 1.25, 18.71], [-1.19, 4.37, 18.71], [-3.57, 5.62, 19.43], [-3.57, 2.81, 19.61], [-1.19, 5.62, 21.23], [-1.19, 2.81, 21.41], [-3.57, 1.56, 22.13], [-3.57, 4.06, 22.13], [-2.38, 2.81, 22.85], [-4.76, 2.81, 22.85], [-1.19, 4.06, 23.57], [-1.19, 1.56, 23.57], [-3.57, 2.81, 24.29], [-3.61, 5.6, 24.49], [-1.16, 2.78, 26.03], [-1.0, 5.59, 26.19], [-3.49, 4.26, 27.09], [-3.51, 1.14, 27.02], [-2.29, 5.54, 27.67], [-4.59, 5.51, 27.8], [-1.19, 1.23, 28.46], [-1.09, 4.33, 28.41], [-4.83, 0.88, 31.25], [-3.29, 2.63, 29.28], [-5.96, 2.81, 6.8], [-5.95, 0.0, 6.79], [-8.33, 4.34, 7.52], [-8.33, 1.27, 7.52], [-7.15, 0.0, 8.2], [-9.52, 0.0, 8.2], [-5.95, 1.26, 8.93], [-5.95, 4.36, 8.93], [-8.33, 0.0, 9.67], [-8.34, 2.81, 9.91], [-5.95, 5.62, 11.5], [-5.95, 2.81, 11.68], [-8.34, 1.56, 12.4], [-8.34, 4.06, 12.4], [-7.15, 2.81, 13.12], [0.0, 2.81, 13.12], [-5.95, 4.06, 13.84], [-5.95, 1.56, 13.84], [-8.34, 2.81, 14.57], [-8.34, 0.0, 14.74], [-5.95, 2.81, 16.37], [-5.95, 5.62, 16.54], [-8.34, 4.37, 17.27], [-8.34, 1.25, 17.27], [-7.15, 5.62, 17.99], [0.0, 5.62, 17.99], [-5.95, 1.25, 18.71], [-5.95, 4.37, 18.71], [-8.34, 5.62, 19.43], [-8.34, 2.81, 19.61], [-5.95, 5.62, 21.23], [-5.95, 2.81, 21.41], [-8.34, 1.56, 22.13], [-8.34, 4.06, 22.13], [-7.15, 2.81, 22.85], [0.0, 2.81, 22.85], [-5.95, 4.06, 23.57], [-5.95, 1.56, 23.57], [-8.34, 2.81, 24.29], [-8.31, 0.01, 24.5], [-5.96, 2.81, 26.07], [-5.94, 5.57, 26.22], [-8.19, 4.44, 27.08], [-8.43, 1.45, 27.03], [-7.04, 0.11, 27.65], [-9.46, 0.05, 27.7], [-5.72, 1.23, 28.58], [-5.36, 4.28, 29.15], [-7.9, 0.05, 29.37], [-8.68, 2.87, 29.2], [-5.15, 0.25, 43.26], [-5.2, 3.02, 43.64], [-7.57, 1.37, 42.89], [-2.7, 0.26, 41.96], [-0.27, 1.58, 41.1], [-5.13, 1.58, 41.0], [-8.97, 4.35, 41.15], [-6.08, 4.4, 41.02], [-2.67, 3.18, 40.56], [-7.47, 1.57, 39.36], [-5.04, 3.11, 38.65], [-0.32, 3.09, 38.66], [-4.12, 0.3, 38.63], [-1.23, 0.27, 38.69], [-7.43, 4.67, 37.91], [-2.69, 3.03, 36.94], [-0.3, 4.59, 36.23], [-5.02, 4.65, 36.16], [-8.9, 1.81, 36.19], [-5.95, 1.86, 36.14], [-2.72, 0.52, 35.49], [-7.41, 4.6, 34.68], [-4.92, 0.66, 33.02], [-0.5, 0.4, 33.85], [-4.1, 3.4, 33.66], [-0.96, 3.21, 33.69], [-7.8, 0.82, 32.37], [-2.31, 5.06, 31.9], [-6.12, 0.05, 30.0], [-6.69, 3.46, 32.2]], "largest_force_eV_per_A": 0.02}, "notes_on_the_results": {"warnings": ["The joined cell has rearranged, moving an atom of O in BaNiO₃ by 2.6 Å and an atom of Ti in TiSb₂ by 2.7 Å, and another search could end elsewhere.", "The crystals have begun to react or mix, and the values include that. These atoms have lost at least half of their shortest bonds to their own crystal, and are bonded to the other: 2 O of BaNiO₃ (from Ni to Ti) and 1 Ti of TiSb₂ (from Sb to O)."]}, "run_times": ["structure search with the learned potential PET-MAD and D3 (130 atoms): 391 s on 16 vCPUs (AMD EPYC).", "r²SCAN+rVV10 potentials and edges of a bulk crystal in our DFT code (10 atoms): 5 s on 16 vCPUs (AMD EPYC).", "HSE06 band edges of a bulk crystal in our DFT code (10 atoms): 9 s on 16 vCPUs (AMD EPYC).", "r²SCAN+rVV10 relaxation of a slab in our DFT code, 7 runs (30 to 130 atoms): 36 to 882 s each on 16 vCPUs (AMD EPYC, Intel Xeon).", "r²SCAN+rVV10 single point of a slab in our DFT code, 7 runs (30 to 130 atoms): 30 to 407 s each on 16 vCPUs (AMD EPYC, Intel Xeon)."]}